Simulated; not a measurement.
{"series": "Ordered monolayers: R = phenyl; bare Cu(100); 4.51 molecules per nm²", "what_changes": "the head", "about": "These values are gathered from the members' own records, and the series may have further members that aren't given here. A pair of members is compared in the methods that have both. The methods disagree on it if two put it in opposite orders, each by more than any stated margin, and it's otherwise too close to tell if one is within that margin. Signs are counted likewise. A percentage is null where the mean size is within the margin. Agreement between methods doesn't show that they're right.", "quantities": [{"quantity": "the energy of the equation, per molecule, in eV", "methods_and_checks": ["Plane-wave PAW DFT in VASP 6.6.1, at 0 K with no vibrations. rev-vdW-DF2 relaxed the structures, and r²SCAN+rVV10, optB88-vdW and BEEF-vdW are single points on those. These calculations missed our marks against measured monolayers, as their changes of work function are off by 69 to 87%, mostly too negative, and their energies are unchecked. A second, harder search of 55 random layers found a packing over 0.1 eV lower for 3 of them, by up to 0.3 eV (16%). It moved their changes of work function, which depend strongly on the packing, by about 0.14 eV (12%) on average, and by up to 1.6 eV."], "members": [{"member": "R–COOH → RCOO* + ½ H₂", "rev-vdW-DF2": -1.25, "r²SCAN+rVV10": -1.56, "optB88-vdW": -1.49, "BEEF-vdW": -0.93}, {"member": "R–C≡CH → RCC* + ½ H₂", "rev-vdW-DF2": -1.41, "r²SCAN+rVV10": -1.78, "optB88-vdW": -1.45, "BEEF-vdW": -0.78}, {"member": "R–NH₂ → RNH₂*", "note": "Not every molecule has a bond to the face, going by distances.", "rev-vdW-DF2": -0.9, "r²SCAN+rVV10": -1.04, "optB88-vdW": -1.08, "BEEF-vdW": -0.54}, {"member": "R–OH → RO* + ½ H₂", "rev-vdW-DF2": -0.75, "r²SCAN+rVV10": -0.99, "optB88-vdW": -0.96, "BEEF-vdW": -0.37}, {"member": "R–PO(OH)₂ → RPO₃* + H₂", "note": "This layer is overcrowded: in rev-vdW-DF2 that of 3.94 per nm², at -1.59 eV a molecule, is lower even per area.", "rev-vdW-DF2": -1.33, "r²SCAN+rVV10": -1.79, "optB88-vdW": -1.62, "BEEF-vdW": -0.76}, {"member": "R–PO(OH)₂ → RPO₃H* + ½ H₂", "rev-vdW-DF2": -1.97, "r²SCAN+rVV10": -2.34, "optB88-vdW": -2.24, "BEEF-vdW": -1.41}, {"member": "R–SH → RS* + ½ H₂", "rev-vdW-DF2": -1.75, "r²SCAN+rVV10": -2.07, "optB88-vdW": -1.83, "BEEF-vdW": -1.28}, {"member": "R–SO₃H → RSO₃* + ½ H₂", "rev-vdW-DF2": -1.63, "r²SCAN+rVV10": -2.02, "optB88-vdW": -1.91, "BEEF-vdW": -1.21}], "agreement": {"margin": 0.1, "all methods": {"on_each_member's_sign": {"agree": 8, "disagree": 0}, "on_each_pair's_order": {"agree": 23, "disagree": 2, "too_close_to_tell": 3}}, "r²SCAN+rVV10 against rev-vdW-DF2": {"on_each_member's_sign": {"agree": 8, "disagree": 0}, "on_each_pair's_order": {"agree": 24, "disagree": 0, "too_close_to_tell": 4}, "mean_difference": -0.325, "mean_absolute_difference_as_percent_of_the_mean_size": 23.7, "mean_absolute_difference_in_changes_between_members_as_percent_of_their_mean_size": 23.0}, "optB88-vdW against rev-vdW-DF2": {"on_each_member's_sign": {"agree": 8, "disagree": 0}, "on_each_pair's_order": {"agree": 24, "disagree": 0, "too_close_to_tell": 4}, "mean_difference": -0.199, "mean_absolute_difference_as_percent_of_the_mean_size": 14.5, "mean_absolute_difference_in_changes_between_members_as_percent_of_their_mean_size": 21.8}, "BEEF-vdW against rev-vdW-DF2": {"on_each_member's_sign": {"agree": 8, "disagree": 0}, "on_each_pair's_order": {"agree": 24, "disagree": 1, "too_close_to_tell": 3}, "mean_difference": 0.464, "mean_absolute_difference_as_percent_of_the_mean_size": 33.8, "mean_absolute_difference_in_changes_between_members_as_percent_of_their_mean_size": 27.2}}}, {"quantity": "the change of work function, in eV", "methods_and_checks": ["Plane-wave PAW DFT in VASP 6.6.1, at 0 K with no vibrations. rev-vdW-DF2 relaxed the structures, and r²SCAN+rVV10, optB88-vdW and BEEF-vdW are single points on those. These calculations missed our marks against measured monolayers, as their changes of work function are off by 69 to 87%, mostly too negative, and their energies are unchecked. A second, harder search of 55 random layers found a packing over 0.1 eV lower for 3 of them, by up to 0.3 eV (16%). It moved their changes of work function, which depend strongly on the packing, by about 0.14 eV (12%) on average, and by up to 1.6 eV."], "members": [{"member": "R–COOH → RCOO* + ½ H₂", "rev-vdW-DF2": -1.4, "r²SCAN+rVV10": -1.45, "optB88-vdW": -1.35, "BEEF-vdW": -1.24}, {"member": "R–C≡CH → RCC* + ½ H₂", "rev-vdW-DF2": -1.59, "r²SCAN+rVV10": -1.63, "optB88-vdW": -1.57, "BEEF-vdW": -1.44}, {"member": "R–NH₂ → RNH₂*", "note": "Not every molecule has a bond to the face, going by distances.", "rev-vdW-DF2": -1.31, "r²SCAN+rVV10": -1.35, "optB88-vdW": -1.27, "BEEF-vdW": -1.22}, {"member": "R–OH → RO* + ½ H₂", "rev-vdW-DF2": -0.33, "r²SCAN+rVV10": -0.3, "optB88-vdW": -0.3, "BEEF-vdW": -0.14}, {"member": "R–PO(OH)₂ → RPO₃* + H₂", "note": "This layer is overcrowded: in rev-vdW-DF2 that of 3.94 per nm², at -1.59 eV a molecule, is lower even per area.", "rev-vdW-DF2": -0.14, "r²SCAN+rVV10": -0.05, "optB88-vdW": -0.08, "BEEF-vdW": 0.1}, {"member": "R–PO(OH)₂ → RPO₃H* + ½ H₂", "rev-vdW-DF2": -1.77, "r²SCAN+rVV10": -1.81, "optB88-vdW": -1.72, "BEEF-vdW": -1.59}, {"member": "R–SH → RS* + ½ H₂", "rev-vdW-DF2": -1.52, "r²SCAN+rVV10": -1.57, "optB88-vdW": -1.48, "BEEF-vdW": -1.35}, {"member": "R–SO₃H → RSO₃* + ½ H₂", "rev-vdW-DF2": -1.97, "r²SCAN+rVV10": -2.04, "optB88-vdW": -1.98, "BEEF-vdW": -1.8}], "agreement": {"margin": 0.3, "all methods": {"on_each_member's_sign": {"agree": 6, "disagree": 0, "too_close_to_tell": 2}, "on_each_pair's_order": {"agree": 18, "disagree": 0, "too_close_to_tell": 10}}, "r²SCAN+rVV10 against rev-vdW-DF2": {"on_each_member's_sign": {"agree": 6, "disagree": 0, "too_close_to_tell": 2}, "on_each_pair's_order": {"agree": 18, "disagree": 0, "too_close_to_tell": 10}, "mean_difference": -0.0212, "mean_absolute_difference_as_percent_of_the_mean_size": 4.1, "mean_absolute_difference_in_changes_between_members_as_percent_of_their_mean_size": 7.4}, "optB88-vdW against rev-vdW-DF2": {"on_each_member's_sign": {"agree": 6, "disagree": 0, "too_close_to_tell": 2}, "on_each_pair's_order": {"agree": 18, "disagree": 0, "too_close_to_tell": 10}, "mean_difference": 0.035, "mean_absolute_difference_as_percent_of_the_mean_size": 3.0, "mean_absolute_difference_in_changes_between_members_as_percent_of_their_mean_size": 3.3}, "BEEF-vdW against rev-vdW-DF2": {"on_each_member's_sign": {"agree": 6, "disagree": 0, "too_close_to_tell": 2}, "on_each_pair's_order": {"agree": 18, "disagree": 0, "too_close_to_tell": 10}, "mean_difference": 0.169, "mean_absolute_difference_as_percent_of_the_mean_size": 13.5, "mean_absolute_difference_in_changes_between_members_as_percent_of_their_mean_size": 6.2}}}]}